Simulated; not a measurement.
{"material": "amorphous Si₇₉Y₁₆La₅ oxynitride with 10% N", "family": "silicate, aluminate and oxynitride glasses", "design": {"Al": 0, "Mg": 0, "Sr": 0, "La": 5, "Y": 16, "Sc": 0, "Ta": 0, "Ti": 0, "nitrogen": 10}, "nominal_atomic_percent": {"Si": 28.17, "Y": 5.71, "La": 1.78, "O": 57.91, "N": 6.43}, "method": "One small cell of this glass, which a learned potential quenched from the melt. r²SCAN in the DFT code relaxed the atoms without spin, in a cell whose volume the potential had set, and HSE06 was run on the result. A gap lies between a cell's highest filled and lowest empty levels at Γ, so tail and defect states count. The formation energy is from the elements' crystals and O₂ and N₂ molecules, with no correction. The quench is many orders of magnitude faster than any real melt's, and the glass has no hydrogen or pores, so a deposited film may be denser or lighter. This composition may crystallise, unmix or lose nitrogen when it is really melted.", "check_against_measurements": "None of these values has been checked against measurements.", "atoms_in_the_cell": {"La": 1, "N": 5, "O": 46, "Si": 23, "Y": 4}, "shows_crystalline_order": false, "formation_energy_ev_per_atom": -2.82, "r2scan_gap_ev": 4.208, "hse06_gap_ev": 5.557, "relaxation": {"converged": true, "steps": 13, "energy_change_ev": -0.161, "largest_force_left_ev_per_angstrom": 0.026}, "structure_from_the_learned_potential": {"cubic_cell_side_angstrom": 10.358, "positions_angstrom": {"La": [[0.507, 5.941, 1.241]], "N": [[4.318, 8.883, 5.964], [9.33, 6.963, 6.267], [8.737, 4.277, 5.534], [5.349, 4.07, 9.261], [4.99, 3.995, 1.755]], "O": [[0.004, 8.673, 8.065], [1.7, 1.112, 2.553], [7.42, 9.507, 1.814], [0.933, 4.306, 4.596], [9.272, 0.618, 7.379], [5.56, 9.38, 8.515], [1.61, 6.765, 6.539], [9.981, 4.016, 10.316], [6.558, 3.608, 4.148], [6.474, 3.267, 6.841], [3.864, 8.289, 3.072], [4.152, 2.583, 3.838], [0.84, 0.722, 9.172], [9.696, 3.001, 3.021], [8.635, 9.393, 5.399], [7.363, 7.379, 4.253], [1.855, 6.564, 9.017], [3.124, 4.763, 10.331], [5.645, 1.499, 8.706], [9.389, 5.561, 3.014], [8.45, 5.185, 8.282], [5.506, 10.062, 3.516], [4.443, 7.177, 8.192], [9.863, 10.327, 1.802], [1.464, 8.001, 2.109], [0.08, 0.927, 4.936], [9.115, 7.737, 1.119], [6.756, 7.882, 6.764], [7.847, 2.81, 9.08], [7.883, 1.622, 5.392], [5.389, 0.039, 0.69], [7.539, 4.672, 0.45], [2.611, 8.856, 7.959], [3.084, 4.732, 7.646], [3.336, 7.985, 0.247], [8.887, 9.915, 9.826], [6.396, 1.758, 2.344], [0.38, 4.793, 7.464], [2.502, 0.769, 7.013], [5.805, 6.355, 0.91], [1.194, 8.998, 5.784], [2.916, 10.248, 4.628], [3.447, 0.312, 9.53], [2.738, 2.626, 8.944], [3.041, 6.029, 2.115], [2.023, 3.677, 1.994]], "Si": [[4.27, 9.346, 4.274], [5.497, 2.954, 3.068], [0.39, 7.866, 6.682], [9.77, 4.281, 4.04], [3.351, 4.497, 1.581], [3.635, 3.989, 8.994], [6.173, 0.178, 2.102], [3.034, 7.649, 1.838], [9.091, 0.592, 5.742], [5.865, 4.809, 0.452], [7.962, 7.89, 5.642], [8.863, 9.356, 1.011], [7.402, 3.18, 5.487], [1.743, 5.616, 7.641], [8.549, 4.187, 9.585], [2.717, 9.579, 6.387], [5.291, 8.309, 7.308], [5.059, 0.207, 9.479], [6.346, 2.915, 8.424], [9.927, 10.15, 8.593], [3.099, 7.687, 8.995], [2.371, 1.084, 8.62], [9.283, 5.289, 6.839]], "Y": [[0.31, 2.11, 1.335], [2.042, 2.46, 4.165], [7.505, 6.711, 2.282], [0.906, 9.756, 3.481]]}}, "structure_relaxed_by_dft": {"cubic_cell_side_angstrom": 10.358, "positions_angstrom": {"La": [[0.49, 5.964, 1.4]], "N": [[4.369, 8.807, 5.944], [9.34, 6.952, 6.247], [8.706, 4.285, 5.552], [5.344, 4.042, 9.268], [4.961, 3.994, 1.761]], "O": [[10.344, 8.653, 8.045], [1.647, 1.194, 2.636], [7.44, 9.535, 1.817], [0.873, 4.48, 4.545], [9.271, 0.637, 7.396], [5.571, 9.359, 8.49], [1.617, 6.762, 6.57], [9.961, 4.093, 0.012], [6.524, 3.585, 4.168], [6.475, 3.245, 6.867], [4.051, 8.154, 3.013], [4.104, 2.599, 3.86], [0.901, 0.667, 9.098], [9.655, 3.068, 3.055], [8.663, 9.4, 5.424], [7.318, 7.449, 4.269], [1.895, 6.546, 9.052], [3.062, 4.609, 10.308], [5.706, 1.475, 8.738], [9.247, 5.622, 3.043], [8.424, 5.207, 8.29], [5.52, 10.053, 3.516], [4.468, 7.136, 8.187], [9.864, 0.016, 1.804], [1.568, 8.082, 2.132], [0.079, 0.983, 4.971], [9.13, 7.784, 1.145], [6.802, 7.846, 6.802], [7.868, 2.841, 9.121], [7.874, 1.62, 5.395], [5.409, 0.01, 0.68], [7.504, 4.72, 0.464], [2.626, 8.831, 7.932], [3.077, 4.72, 7.639], [3.385, 8.003, 0.213], [8.922, 9.933, 9.822], [6.355, 1.765, 2.346], [0.363, 4.796, 7.489], [2.587, 0.702, 6.929], [5.725, 6.367, 0.9], [1.197, 8.972, 5.762], [2.939, 10.074, 4.558], [3.478, 0.28, 9.508], [2.798, 2.551, 8.793], [2.978, 6.02, 2.002], [1.981, 3.713, 2.061]], "Si": [[4.326, 9.235, 4.241], [5.449, 2.95, 3.086], [0.397, 7.853, 6.669], [9.706, 4.361, 4.054], [3.317, 4.461, 1.558], [3.638, 3.931, 8.96], [6.165, 0.184, 2.101], [3.097, 7.646, 1.802], [9.093, 0.613, 5.766], [5.837, 4.828, 0.447], [7.971, 7.901, 5.652], [8.882, 9.393, 1.011], [7.38, 3.173, 5.5], [1.738, 5.614, 7.676], [8.542, 4.238, 9.621], [2.755, 9.505, 6.313], [5.322, 8.259, 7.305], [5.084, 0.18, 9.467], [6.377, 2.903, 8.451], [9.95, 10.137, 8.573], [3.125, 7.676, 8.976], [2.423, 0.999, 8.533], [9.263, 5.291, 6.853]], "Y": [[0.241, 2.161, 1.4], [1.978, 2.59, 4.211], [7.427, 6.82, 2.273], [0.877, 9.815, 3.502]]}}, "run_times": ["a learned potential's quench at 7 K/ps in LAMMPS, 4 melts to a run, 4 runs (401 atoms): 2,496 to 4,057 s each on 4 vCPUs (AMD EPYC).", "a learned potential's quench of 6 small cells in LAMMPS (79 atoms): 241 s on 4 vCPUs (AMD EPYC).", "r²SCAN relaxation, 6 runs (79 to 81 atoms): 33 to 131 s each on 16 vCPUs (Intel Xeon).", "r²SCAN single point, 6 runs (79 to 81 atoms): 10 to 20 s each on 16 vCPUs (Intel Xeon).", "HSE06 single point, 6 runs (79 to 81 atoms): 23 to 44 s each on 16 vCPUs (Intel Xeon)."]}